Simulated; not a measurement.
{"formula": "RaVS3", "space_group": "Cmc2_1", "property": "effective masses", "method": {"name": "r²SCAN without spin–orbit coupling or phonons, as the bare bands' conductivity masses, averaged over each edge's carriers at 300 K", "program": "The DFT code and BoltzTraP2 26.3.1"}, "notes": ["A carrier's mass is the harmonic mean over directions.", "The distance to the next band is the least at one k-point, among the states within 0.1 eV of the edge.", "A density-of-states mass is that of one band with both spins which would hold as many carriers.", "The moments are held in their order, which a real crystal may have lost at 300 K. Another order, even of nearly the same energy, can halve or double a heavy mass.", "Coordinates of k are in the reciprocal axes of the conventional cell.", "The remaining notes are on the crystal's structure and ground state.", "Nearly all the compounds of Ra from which the hull is built are copies of like elements' compounds, so a missing competing phase is likelier than usual.", "r²SCAN can choose the wrong magnetic order, or give one to a crystal that really has none."], "caution": "Some of these results are doubtful; see the notes after them.", "values": {"electron_mass_mₑ": 3.9, "electron_masses_by_direction_mₑ": {"along b": 3.7, "along a": 3.9, "along c": 4.2}, "electron_density_of_states_mass_mₑ": 5.5, "effective_density_of_conduction_states_at_300_K_per_cm3": 3.3e+20, "conduction_bottom_at": "near k = (0.23, 0, 0)", "distance_to_the_next_conduction_band_of_its_spin_eV": 0.0, "distance_to_the_conduction_bottom_of_the_other_spin_eV": 0.13, "hole_mass_mₑ": 4.4, "hole_masses_by_direction_mₑ": {"along c": 2.8, "along b": 5.3, "along a": 7.4}, "hole_density_of_states_mass_mₑ": 4.4, "effective_density_of_valence_states_at_300_K_per_cm3": 2.3e+20, "valence_top_at": "near k = (0.23, 0, 0)", "distance_to_the_next_valence_band_of_its_spin_eV": 0.0, "distance_to_the_valence_top_of_the_other_spin_eV": 0.66}, "structure": {"cell": {"a": 6.924, "b": 12.075, "c": 5.818}, "sites": [["Ra", "4a", 0, 0.1658, 0], ["V", "4a", 0, 0.4606, 0.3047], ["S", "4a", 0, 0.3072, 0.4908], ["S", "8b", 0.2286, 0.4356, 1.0075]], "relaxed_in": "r²SCAN", "starting_structure": "a guess, made by putting other elements into another crystal's structure, with its cell estimated from like compounds, by learned potentials and a fit to DFT's volumes"}, "ground_state": {"method": "r²SCAN", "program": "dft", "energy_above_hull_meV_per_atom": 0, "magnetic_order": "ferromagnetic", "kind_of_order_is_decided_in_this_method": false}, "notes_on_the_results": {"notes": ["HSE06 puts the conduction bottom near k = (0, 0, 0.25), so the electrons' masses may differ from these.", "HSE06 puts the valence top at Γ, so the holes' masses may differ from these.", "The gap of these bands, 0.68 eV, is well under HSE06's, 1.95, but HSE06 can overstate the gaps of such compounds, so either may be the nearer.", "The remaining notes are on the crystal's structure and ground state.", "The magnetic order is undecided, since the lowest states are too close to rank with confidence.", "The gap depends on the order: in r²SCAN and on the same k-points, another state, with opposed spins and no net moment, has a gap that is 0.05 eV wider.", "Without a U, the gap in r²SCAN of a compound with moments on an open d shell can be several times too narrow."], "on_the_method": {"known_error": "We have no test on magnets or on bands as narrow as its electrons' and holes', whose masses depend strongly on the functional, and whose real carriers often hop as small polarons."}}, "run_times": {"this_property": ["r²SCAN single point with band energies, 7 runs (10 atoms, 252 k-points, spin-polarised): from 42 s (bands at 2 k-points) to 3.3 min (bands at 320 k-points) on 16 vCPUs (Intel Xeon), summing to 12 min.", "BoltzTraP2, band interpolation and Boltzmann transport (10 atoms, 7 bands, 675 irreducible k-points): 24 s on 4 vCPUs (AMD EPYC).", "Together these used 3.3 vCPU-hours."]}}